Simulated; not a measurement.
{"formula": "CoTa4S8", "space_group": "P6_3/mmc", "property": "Bader charges", "method": {"name": "r²SCAN, with Bader's analysis of the density", "program": "our DFT code", "known_error": "In our tests on over 100 crystals, our DFT code's and VASP's mean charges of an element differed by 0.01 e in the median, and by about 0.3 e at most, in perchlorates, where our DFT code's match a calculation with all the electrons."}, "notes": ["Sites are numbered by element in the order of the structure's list, and are given only where an element's atoms differ by 0.05 e or more.", "A Bader charge is not an oxidation state: in a salt it's usually smaller, and in an alloy it also counts how the atoms share the space.", "Our own script averages the atoms' charges, and gives any maximum of the density on a bond between two like atoms of a non-metal or metalloid to those atoms.", "Electrons between the atoms, as in an electride, count as an atom's unless the density has a maximum there.", "The values leave out spin–orbit coupling.", "The remaining notes are on the crystal's structure and ground state.", "Without a U, r²SCAN can turn an insulating sulfide or selenide with moments into a metal, as r²SCAN did GaV₄S₈ in our tests, though most such metals had no gap in HSE06 either.", "r²SCAN can give a metal moments that are too large, or that the real one lacks, and can choose the wrong order."], "values": {"mean_charges_e": {"Co": 0.87, "Ta": 1.75, "S": -0.98}, "charges_of_unlike_sites_e": {"S1": -0.93, "S2": -1.0}, "mean_basin_volumes_Å3": {"Co": 10.5, "Ta": 12.9, "S": 21.1}}, "structure": {"cell": {"a": 6.661, "c": 12.021}, "sites": [["Co", "2a", 0, 0, 0], ["Ta", "2b", 0, 0, 0.25], ["Ta", "6h", 0.4929, 0.9858, 0.25], ["S", "4f", "1/3", "2/3", 0.1168], ["S", "12k", 0.1673, 0.3346, 0.6218]], "relaxed_in": "r²SCAN", "starting_structure": "a guess, made by putting other elements into another crystal's structure, and relaxing or resizing it with learned potentials"}, "ground_state": {"method": "r²SCAN", "program": "our DFT code", "energy_above_hull_meV_per_atom": 0, "magnetic_order": "antiferromagnetic"}, "run_times": {"this_property": ["Our DFT code, r²SCAN single point with Bader charges (26 atoms, 256 k-points, spin-polarised): 72 s on 16 vCPUs (AMD EPYC)."]}}